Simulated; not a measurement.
{"formula": "CmBr2", "space_group": "P6_3/mmc", "property": "magnetic ordering temperature, exchange couplings and magnons", "method": {"name": "r²SCAN+rVV10 fit to collinear orders' energies, with a classical Monte Carlo", "program": "The DFT code and UppASD 6.0.2", "known_error": "Our tests had too few crystals with such spins to give its error."}, "notes": ["These values belong to the calculated collinear order, which may well not be the real one, and another order would have others.", "The couplings are from the energies of collinear orders, with the relaxed crystal held. 11 runs were made, in cells of up to 24 atoms. The k-meshes have 32 to 192 points.", "The Curie–Weiss temperature is much rougher than an ordering temperature, and can have the wrong sign where couplings compete.", "With the same couplings, quantum spins S would have mean-field and Curie–Weiss temperatures (S + 1)/S times as large as these classical ones.", "The remaining notes are on the crystal's structure and ground state.", "Nearly all the compounds of Cm from which the hull is built are copies of like elements' compounds, so a missing competing phase is likelier than usual.", "r²SCAN+rVV10 can choose the wrong magnetic order, or give one to a crystal that really has none."], "caution": "Some of these results are doubtful; see the notes after them.", "structure": {"cell": {"a": 3.877, "c": 13.989}, "sites": [["Cm", "2b", 0, 0, 0.25], ["Br", "4f", "1/3", "2/3", 0.1119]], "relaxed_in": "r²SCAN+rVV10", "starting_structure": "a guess, made by putting other elements into another crystal's structure, with its cell estimated from like compounds, by learned potentials and a fit to DFT's volumes"}, "values": {"neel_temperature_K": null}, "ground_state": {"method": "r²SCAN+rVV10", "program": "dft", "energy_above_hull_meV_per_atom": 0, "magnetic_order": "antiferromagnetic", "kind_of_order_is_decided_in_this_method": false}, "notes_on_the_results": {"notes": ["Because of the f moments of Cm, none of the figures below is given as a value.", "They are fitted to E = −Σ J e·e over pairs of unit vectors, so a positive J favours parallel spins. There are 4 couplings, out to 7.8 Å, which take in those of longer bonds. The fit misses the energies by 0.13 meV per spin, where those energies span 99 meV per spin. The spins are Cm 8.0 μB, by the orders' net moments. Spin–orbit coupling is left out, and the functional describes the f moments of Cm badly, so what follows may be far from the truth.", "The chief couplings in meV, each with the first atom's number of such neighbours and how their spins lie: Cm–Cm +27.2 (6 at 3.88 Å, parallel), −2.5 (6 at 6.72 Å, parallel), −0.12 (2 at 6.99 Å, opposed), −1.7 (6 at 7.75 Å, parallel).", "All of one atom's couplings add up to: Cm +138 meV. In such a sum each counts as positive where it favours this order. In the model, parallel spins lie 0.24 meV per spin above this order, with the structure held.", "In the model this order is stable against every small turn, so no spiral, canting or other order lies lower.", "In a classical Monte Carlo (UppASD) it orders at 204 K, against 536 K in mean field. In one direction its order has next to no stiffness, since its layers or chains are hardly coupled or since couplings cancel, and a lone layer or chain of such spins never quite orders. So the Monte Carlo's figure is only an estimate: the temperature at which the order spreads across the finite sample that was simulated, or across one of its layers. Whether and where the real crystal orders would depend on its anisotropy and on quantum fluctuations, which are left out. The Curie–Weiss temperature is +534 K for these classical spins.", "Magnons, by UppASD's linear spin-wave theory without anisotropy: their band is 57 meV wide, and a softer mode lies below the long waves, so no speed is given for them.", "The remaining notes are on the crystal's structure and ground state.", "The magnetic order is undecided, since the lowest states are too close to rank with confidence.", "The gap depends on the order: in r²SCAN+rVV10 and on the same k-points, another state, with a net moment of 8.0 μB per formula unit, has a gap that is 0.24 eV narrower.", "In r²SCAN+rVV10, a gap as narrow as this crystal's is often half the real one, or less."]}, "run_times": {"this_property": ["r²SCAN+rVV10 single point, 5 runs (spin-polarised): from 48 s (6 atoms, 192 k-points) to 2.7 min (12 atoms, 64 k-points) on 4 vCPUs (Intel Xeon), summing to 6.9 min.", "r²SCAN+rVV10 single point, 6 runs (24 atoms, spin-polarised): from 49 s (36 k-points) to 91 s (32 k-points) on 16 vCPUs (Intel Xeon), summing to 7.2 min.", "UppASD, classical Heisenberg Monte Carlo temperature scan with the model's ground state and spin waves (2 spins and 20 couplings per cell, supercells of some thousands of spins): 23 s on 16 vCPUs (Intel Xeon).", "Together these used 2.5 vCPU-hours."]}}